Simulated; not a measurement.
{"formula": "Ra4US6", "space_group": "R-3c", "property": "orbital make-up of the electronic states", "method": {"name": "r²SCAN+rVV10, with Löwdin's projections of the states", "program": "our DFT code", "known_error": "In our tests on 61 crystals, our DFT code and VASP agreed within 0.05 eV on a centre and 1 point on a share nine times in ten, but another choice of orbitals often changes a share by 10 to 60% of itself, and typically moves a centre by 0.1 eV, or by 0.3 for an early metal's d and 0.7 for a metal's p."}, "notes": ["Our DFT code projects the states on free atoms' orbitals, made orthogonal by Löwdin's method, and our own script averages over energy, so counts and shares are approximate.", "A shell's centre is the mean energy of the middle 80% of its filled states, over all its element's atoms, and its marks are the means around their 10% and 90% points. Its count includes its share of the bonds, so a formally empty shell has one too.", "Energies are from the valence-band top, and states are counted down to −12 eV, or −17 for U 6d and S 3p. A shell may have gaps between its marks, so its centre is a mean and needn't be a level. Weight in a distant band can pull a mark far out, and the centre too.", "In reality the 5f states of U are much changed by spin–orbit coupling and by correlation, which are left out, so their figures are only a rough guide.", "The shares of the highest filled and the lowest empty state are means over any states that are degenerate with them. Those within 0.3 eV can differ, since a flatter band nearby can outweigh that state.", "The rest of the states lies in shells that aren't named, such as most elements' outer s, or in no orbital, as between the atoms. Most metals' empty p shells aren't projected on, so their neighbours' counts and shares take in part of that weight.", "The empty d shell of Ra is projected on for the shares, and not for the counts.", "The d shells of Ra and U are wide enough to take in part of the neighbours' states, so their weight in the filled states can be too high.", "The remaining notes are on the crystal's structure and ground state.", "Nearly all the compounds of Ra from which the hull is built are copies of like elements' compounds, so a missing competing phase is likelier than usual.", "A partly filled 5f shell has several states in r²SCAN, and a calculation can end in one that is up to 0.1 eV per atom above the lowest, with another gap and another ranking of the magnetic orders.", "The ground state's moments on uranium are the spins alone, without the orbital moments that spin–orbit coupling brings. The real moments on uranium, and their order, may be quite different, or they may vanish.", "r²SCAN puts the filled 5f levels of uranium too high and the empty ones too low, so the real gap may be much wider than r²SCAN's.", "With spin–orbit coupling a gap in r²SCAN+rVV10 is usually too narrow, so it needn't be nearer the real one than the gap without.", "r²SCAN+rVV10 can choose the wrong magnetic order, or give one to a crystal that really has none."], "caution": "The crystal's structure or ground state is in some doubt; see the notes after the results.", "structure": {"cell": {"a": 12.459, "c": 15.587}, "sites": [["Ra", "6a", 0, 0, 0.25], ["Ra", "18e", 0.3704, 0, 0.25], ["U", "6b", 0, 0, 0], ["S", "36f", 0.0259, 0.1895, 0.3978]], "relaxed_in": "r²SCAN+rVV10", "starting_structure": "a guess, made by putting other elements into another crystal's structure, with its cell estimated from like compounds, by learned potentials and a fit to DFT's volumes"}, "values": {"filled_shells": {"U 6d": {"electrons_per_atom": 2.5, "centre_eV": null, "lower_mark_eV": null, "upper_mark_eV": -2.6}, "U 5f": {"electrons_per_atom": 2.9, "centre_eV": -0.89, "lower_mark_eV": -2.6, "upper_mark_eV": -0.1}, "S 3p": {"electrons_per_atom": 5.1, "centre_eV": -2.61, "lower_mark_eV": -3.7, "upper_mark_eV": -1.8}}, "shares_within_0.3_eV_of_the_valence_band_top_percent": {"U 5f": 88, "S 3p": 8, "Ra 6d": 3, "the rest": 1}, "shares_within_0.3_eV_of_the_conduction_band_bottom_percent": {"U 5f": 78, "S 3p": 11, "Ra 6d": 7, "U 6d": 1, "the rest": 3}, "shares_of_the_highest_filled_state_percent": {"U 5f": 83, "S 3p": 16, "Ra 6d": 1, "the rest": 1}, "shares_of_the_lowest_empty_state_percent": {"U 5f": 79, "Ra 6d": 12, "S 3p": 5, "the rest": 3}, "other_spins_edge_below_the_valence_band_top_eV": 1.53, "other_spins_edge_above_the_conduction_band_bottom_eV": 0.69, "top_and_bottom_have_opposite_spins": false}, "ground_state": {"method": "r²SCAN+rVV10", "program": "our DFT code", "energy_above_hull_meV_per_atom": 0, "magnetic_order": "ferromagnetic", "kind_of_order_is_decided_in_this_method": false}, "notes_on_the_results": {"notes": ["Part of U 6d lies far down, among the s bands, which pull its lower mark down to −12.9 eV, and can pull its centre too, which comes out at −5.23 eV, so neither is given as a value.", "The remaining notes are on the crystal's structure and ground state.", "The magnetic order is undecided, since the lowest states are too close to rank with confidence.", "The gap depends on the order: in r²SCAN+rVV10 and on the same k-points, another state, with opposed spins and no net moment, has a gap that is 0.13 eV wider."]}, "run_times": {"this_property": ["Our DFT code, r²SCAN+rVV10 single point with density of states, 2 runs (22 atoms, 4×4×4 k-mesh, 7×7×7 k-mesh for the density of states, spin-polarised): 12 min each on 16 vCPUs (Intel Xeon).", "Of these, the runs added for the analysis of the shells (methods run: r²SCAN+rVV10) used 3.1 vCPU-hours.", "Of these, the runs added for the analysis of the band edges (methods run: r²SCAN+rVV10) used 3.3 vCPU-hours.", "A calculation may also rest on runs that weren't added for it."]}}